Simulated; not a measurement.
{"formula": "La3NiGaS7", "space_group": "P6_3", "property": "magnetic ground state among collinear orders", "method": {"name": "r²SCAN", "program": "dft", "known_error": "On insulators without a U in our tests, it told rightly whether a magnet has a net moment or is an antiferromagnet in 124 of 135, missed measured ordered moments by 0.4 μB on average, and gave an order to 9 of 22 that really have none. Its competing phases and elements may have used one too. Put on one zero, their energies agreed within 0.13 meV per atom in nine of ten, but about one magnetic run in fifty ended in another state."}, "notes": ["The moments are spins alone, and a site's is that within a sphere whose radius is about 0.4 of its atom's shortest bond."], "caution": "Some of these results are doubtful; see the notes after them.", "values": {"magnetic_order": "antiferromagnetic", "kind_of_order_is_decided_in_this_method": true, "net_moment_μB_per_formula_unit": 0.0, "site_moments_μB": {"Ni": [1.4, -1.4]}, "list_of_orders": [{"order": "the ground state's order (spins opposed in all of the Ni–Ni pairs at 3.10 Å and none at 10.10 Å)", "energy_meV_per_magnetic_atom": -27}, {"order": "spins opposed in all of the Ni–Ni pairs at 3.10 Å and 2/3 at 10.10 Å", "energy_meV_per_magnetic_atom": -27}, {"order": "spins opposed in half of the Ni–Ni pairs at 3.10 Å and none at 10.10 Å", "energy_meV_per_magnetic_atom": -13.6}, {"order": "spins opposed in half of the Ni–Ni pairs at 3.10 Å and 2/3 at 10.10 Å", "energy_meV_per_magnetic_atom": -13.5}, {"order": "parallel spins", "energy_meV_per_magnetic_atom": 0}]}, "structure": {"cell": {"a": 10.135, "c": 6.134}, "sites": [["La", "6c", 0.146, 0.3736, 0], ["Ni", "2a", 0, 0, 0.3056], ["Ga", "2b", "1/3", "2/3", 0.4215], ["S", "2b", "1/3", "2/3", 0.7862], ["S", "6c", 0.0889, 0.2229, 0.5646], ["S", "6c", 0.0966, 0.5763, 0.2766]], "relaxed_in": "r²SCAN", "starting_structure": "a guess, made by putting other elements into a known structure and scaling its cell"}, "ground_state": {"method": "r²SCAN", "program": "dft", "energy_above_hull_meV_per_atom": 0}, "notes_on_the_results": {"notes": ["By their coarse meshes of k-points, the list's energies can be several meV off.", "Spins are opposed in all of the Ni–Ni pairs at 3.07 Å. The spins form alternating (001) layers, 3.1 Å apart.", "This is the lowest state found from seven collinear starts. The list's distances and energies, per Ni, are from rougher runs with fewer k-points, on the structure relaxed from parallel spins. With the two compared states relaxed and with the full k-points, this state lies 29 meV per Ni below parallel spins. The list leaves out further states, from −0.8 up.", "Without a U, the gap in r²SCAN of a compound with moments on an open d shell can be several times too narrow."]}}